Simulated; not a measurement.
{"material": "Imma SiB₃(110) on P4₂/mmc PtS(110)", "family": "junctions of semiconductors and insulators", "design": {"substrate": "PtS", "film": "SiB3", "fit": 1}, "method": "One abrupt interface between two stoichiometric slabs in vacuum, at 0 K, with the film strained to the substrate. Indices are on the axes of each space group's standard setting. Each crystal was relaxed beforehand in r²SCAN+rVV10 in VASP. The learned potential PET-MAD ranked its faces and endings, and with D3 chose the arrangement, and but for magnetic metals and some other magnets set the film's thinning and inner displacements and each slab's far face, which DFT holds as they are. r²SCAN+rVV10 in our DFT code (PAW, 480 eV, dipole correction) relaxed up to 6 Å on each side of the interface, and the same atoms of each slab alone, for up to three pairs of endings. The values are those of the pair with the highest work of separation less the cost of its two cuts, which is the potential's less what the bare slabs gain in DFT. Band edges are those of the unstrained bulk crystals in HSE06, plus any spin–orbit shift from r²SCAN in VASP, lined up by the atoms' potentials in each slab's middle, and followed to the interface along any field there.", "check_against_measurements": {"summary": "The valence offsets were compared with published measurements on 103 pairs, whatever face was measured, and the conduction offsets on 40, many of them derived from measured gaps. They were 0.91 and 0.93 eV off (root mean square). Half of the valence offsets were within 0.38 eV, but 19 missed by over 1 eV, and the worst by 3.9 eV. Sorted afterwards, those with a face that is said to be made neutral by a partly filled plane, or with a warning of a field, did no better than predicting no change, and those with a gap of over 6 eV were about 1.2 eV off. The work and the dipole are unchecked. About a fifth of the library was added after this comparison: most of its magnets, ordered alloys and semimetals, every crystal of over 24 atoms, and those with Pr, Nd or a noble gas.", "properties": {"valence offset": {"bar": "missed, with a mean error in a change of 0.92 eV, against a bar of 0.35 and 1.76 for predicting no change", "least_change_taken_as_resolved": "0.95 eV"}, "conduction offset": {"bar": "missed, with a mean error in a change of 0.70 eV, against a bar of 0.35 and 1.42 for predicting no change", "least_change_taken_as_resolved": "0.95 eV"}}}, "known_limit": "Our DFT code often warns that a k-mesh, which is shifted off Γ, lacks the crystal's symmetry. For 107 bulk crystals with that warning, the HSE06 gaps were within 0.1 eV of VASP's. Its effect on the slabs is untested.", "warnings": ["Only those faces of SiB₃ that have small cells were tried, so it may have one of lower energy.", "Nothing tests how far the two crystals would react in time, or whether this interface could be grown. Other faces, endings or oxygen contents can give very different values."], "caution": "Some of these results are doubtful; see the notes after them.", "substrate": {"formula": "PtS", "space_group": "P4_2/mmc", "lattice_lengths_A": [3.476, 3.476, 6.121], "face": "(110)", "cells_in_the_ending": 1, "outer_planes_before_relaxing": "Pt, S₂ at 1.2 Å, Pt₂ at 2.5 Å (the cut goes through a plane of Pt₂, and leaves it partly filled, with Pt)", "on_the_relaxed_bare_face": "each element's outermost atom lies at a depth of 0.0 Å for Pt and 0.0 Å for S", "hse06_gap_eV": 1.57, "r2scan_rvv10_gap_without_spin_orbit_coupling_eV": 0.8, "spin_orbit_coupling_included": true, "bare_ionisation_energy_eV": 6.25, "bare_electron_affinity_eV": 4.69}, "film": {"formula": "SiB3", "space_group": "Imma", "lattice_lengths_A": [8.352, 12.542, 6.2], "face": "(110)", "cells_in_the_ending": 1, "outer_planes_before_relaxing": "B, SiB₂ at 0.4 Å, B₂ at 1.1 Å, Si₂B₂ at 1.6 Å", "on_the_relaxed_bare_face": "each element's outermost atom lies at a depth of 0.0 Å for B and 0.7 Å for Si", "note": "The lattice lengths are the unstrained crystal's, and the bare levels the strained film's.", "hse06_gap_eV": 2.19, "r2scan_rvv10_gap_without_spin_orbit_coupling_eV": 1.53, "spin_orbit_coupling_included": false, "bare_ionisation_energy_eV": 5.26, "bare_electron_affinity_eV": 3.07}, "fit": "2 cells of SiB₃(110) on 3 of PtS(110), with [001] along [001], in 90.3 Å² and 332 atoms; the film is strained by −1.3% and −2.1% in the plane and +0.8% along its normal", "values": {"valence_offset_eV": -0.02, "conduction_offset_eV": 0.6, "work_of_separation_J_per_m2": 2.56, "shortest_distance_across_A": 1.88, "interface_dipole_eV": -1.02, "alignment": "between types I and II, as the two valence edges are nearly level"}, "standard_errors": {}, "definitions": {"valence_offset_eV": "The film's valence edge less the substrate's.", "conduction_offset_eV": "The film's conduction edge less the substrate's.", "work_of_separation_J_per_m2": "The energy to part the interface into two relaxed slabs, with the film still strained.", "shortest_distance_across_A": "The shortest distance between an atom of the substrate and one of the film.", "interface_dipole_eV": "How far joining raises the film's levels against the substrate's, from where a common vacuum level puts them."}, "search": ["the learned potential PET-MAD, with D3's dispersion, relaxed 32 placings, and has a work of separation of 2.73 J/m² for this one", "PtS ends, before relaxing and in one cell of its face, in Pt, S₂ at 1.2 Å, Pt₂ at 2.5 Å (the cut goes through a plane of Pt₂, and leaves it partly filled, with Pt)", "SiB₃ ends, before relaxing and in one cell of its face, in B, SiB₂ at 0.4 Å, B₂ at 1.1 Å, Si₂B₂ at 1.6 Å"], "other_endings": [], "bonding": "shortest distance across 1.88 Å (B–S, the film's atom first); contacts within 1.17 times their covalent radii and 0.7 Å of both atoms' shortest: B–S 3.3 per nm² at 1.88–1.91 Å, B–Pt 3.3 per nm² at 2.06–2.25 Å, Si–S 1.1 per nm² at 2.22 Å, Si–Pt 5.5 per nm² at 2.24–2.46 Å", "structure": {"cell_A": [[0.0, 6.121, 0.0], [-14.749, 0.0, 0.0], [0.0, 0.0, 60.48]], "symbols": "Pt S S Pt Pt S S Pt Pt S S Pt Pt S S Pt Pt S S Pt Pt S S Pt Pt S S Pt Pt S S Pt Pt S S Pt Pt S S Pt Pt S S Pt Pt S S Pt Pt S S Pt Pt S S Pt Pt S S Pt Pt S S Pt Pt S S Pt Pt S S Pt Pt S S Pt Pt S S Pt Pt S S Pt Pt S S Pt Pt S S Pt Pt S S Pt Pt S S Pt Pt S S Pt Pt S S Pt B B B Si B B Si B B Si B B Si B B B B B B Si B B Si B B Si B B Si B B B B B B Si B B Si B B Si B B Si B B B B B B Si B B Si B B Si B B Si B B B B B B Si B B Si B B Si B B Si B B B B B B Si B B Si B B Si B B Si B B B B B B Si B B Si B B Si B B Si B B B B B B Si B B Si B B Si B B Si B B B B B B Si B B Si B B Si B B Si B B B B B B Si B B Si B B Si B B Si B B B B B B Si B B Si B B Si B B Si B B B B B B Si B B Si B B Si B B Si B B B B B B Si B B Si B B Si B B Si B B B B B B Si B B Si B B Si B B Si B B B", "substrate_atoms": 108, "positions_from_the_learned_potential_A": [[-6.53, 5.68, 7.62], [-10.04, 1.29, 7.69], [-9.65, 4.38, 7.7], [-8.7, 6.05, 9.06], [-6.08, 2.95, 8.95], [-7.42, 1.51, 10.23], [-7.32, 4.54, 10.25], [-6.13, 6.11, 11.43], [-8.59, 3.05, 11.48], [-9.83, 1.53, 12.68], [-9.83, 4.59, 12.68], [-8.6, 0.0, 13.91], [-6.15, 3.06, 13.91], [-7.37, 1.53, 15.14], [-7.37, 4.59, 15.14], [-6.15, 0.0, 16.37], [-8.6, 3.06, 16.37], [-9.83, 1.53, 17.6], [-9.83, 4.59, 17.6], [-8.6, 0.0, 18.82], [-6.15, 3.06, 18.82], [-7.37, 1.53, 20.05], [-7.37, 4.59, 20.05], [-6.15, 0.0, 21.28], [-8.6, 3.06, 21.28], [-9.83, 1.53, 22.51], [-9.83, 4.59, 22.51], [-8.6, 0.01, 23.74], [-6.1, 3.04, 23.79], [-7.36, 1.53, 25.03], [-7.38, 4.58, 24.94], [-6.14, 5.99, 26.22], [-8.63, 3.13, 26.2], [-10.14, 1.81, 27.29], [-9.84, 4.72, 27.42], [-6.22, 2.56, 28.54], [-1.62, 5.68, 7.62], [-5.12, 1.29, 7.69], [-4.73, 4.38, 7.7], [-3.78, 6.05, 9.06], [-1.17, 2.95, 8.95], [-2.5, 1.51, 10.23], [-2.41, 4.54, 10.25], [-1.21, 6.11, 11.43], [-3.67, 3.05, 11.48], [-4.92, 1.53, 12.68], [-4.92, 4.59, 12.68], [-3.69, 0.0, 13.91], [-1.23, 3.06, 13.91], [-2.46, 1.53, 15.14], [-2.46, 4.59, 15.14], [-1.23, 0.0, 16.37], [-3.69, 3.06, 16.37], [-4.92, 1.53, 17.6], [-4.92, 4.59, 17.6], [-3.69, 0.0, 18.82], [-1.23, 3.06, 18.82], [-2.46, 1.53, 20.05], [-2.46, 4.59, 20.05], [-1.23, 0.0, 21.28], [-3.69, 3.06, 21.28], [-4.92, 1.53, 22.51], [-4.92, 4.59, 22.51], [-3.66, 6.12, 23.69], [-1.23, 3.06, 23.71], [-2.38, 1.48, 24.9], [-2.52, 4.55, 24.92], [-1.17, 6.02, 26.1], [-3.87, 2.88, 26.03], [-4.67, 1.18, 27.39], [-5.1, 4.29, 27.35], [-1.88, 3.8, 27.41], [-11.45, 5.68, 7.62], [-0.2, 1.29, 7.69], [-14.57, 4.38, 7.7], [-13.61, 6.05, 9.06], [-11.0, 2.95, 8.95], [-12.33, 1.51, 10.23], [-12.24, 4.54, 10.25], [-11.04, 6.11, 11.43], [-13.5, 3.05, 11.48], [0.0, 1.53, 12.68], [0.0, 4.59, 12.68], [-13.52, 0.0, 13.91], [-11.06, 3.06, 13.91], [-12.29, 1.53, 15.14], [-12.29, 4.59, 15.14], [-11.06, 0.0, 16.37], [-13.52, 3.06, 16.37], [-14.75, 1.53, 17.6], [-14.75, 4.59, 17.6], [-13.52, 0.0, 18.82], [-11.06, 3.06, 18.82], [-12.29, 1.53, 20.05], [-12.29, 4.59, 20.05], [-11.06, 0.0, 21.28], [-13.52, 3.06, 21.28], [0.0, 1.53, 22.51], [0.0, 4.59, 22.51], [-13.56, 6.1, 23.77], [-11.08, 3.07, 23.73], [-12.3, 1.52, 24.9], [-12.33, 4.56, 25.04], [-11.04, 0.06, 26.17], [-13.42, 2.89, 26.37], [-14.23, 0.97, 27.37], [-14.37, 4.22, 27.98], [-11.57, 3.4, 28.69], [-6.34, 5.15, 52.86], [-7.71, 5.98, 52.62], [-7.73, 4.36, 52.61], [-5.2, 2.09, 52.33], [-6.23, 0.49, 52.02], [-6.26, 3.7, 52.0], [-3.37, 4.77, 51.43], [-5.3, 5.17, 51.49], [-1.36, 2.11, 51.48], [-3.27, 2.48, 51.27], [-7.77, 0.49, 51.02], [-7.8, 3.77, 51.0], [-1.33, 5.2, 50.52], [-6.22, 0.01, 50.28], [-6.25, 4.21, 50.26], [-7.71, 5.19, 49.97], [-4.11, 2.11, 49.46], [-5.57, 1.14, 49.17], [-5.6, 3.05, 49.15], [-3.17, 5.15, 48.97], [-4.03, 0.71, 48.44], [-4.08, 3.49, 48.39], [-1.15, 2.47, 48.1], [-3.12, 2.1, 47.94], [-6.48, 2.07, 47.94], [-1.06, 4.78, 47.8], [-5.52, 0.68, 47.45], [-5.56, 3.45, 47.42], [-6.38, 5.12, 46.85], [-3.98, 1.13, 46.73], [-4.01, 3.04, 46.71], [-5.46, 2.07, 46.38], [-1.87, 5.13, 45.99], [-3.32, 6.1, 45.67], [-3.36, 4.2, 45.65], [-0.97, 2.08, 45.53], [-1.76, 0.4, 44.95], [-1.83, 3.75, 44.91], [-6.28, 1.71, 44.57], [-0.87, 5.14, 44.44], [-4.21, 5.16, 44.43], [-6.17, 5.53, 44.3], [-3.25, 0.42, 43.96], [-3.31, 3.78, 43.92], [-4.11, 2.09, 43.34], [-1.72, 6.1, 43.22], [-1.75, 4.2, 43.2], [-3.2, 5.16, 42.88], [-6.99, 5.17, 42.49], [-1.06, 1.14, 42.16], [-1.09, 3.04, 42.14], [-6.07, 2.12, 42.02], [-6.89, 3.78, 41.45], [-6.93, 0.44, 41.42], [-4.03, 5.53, 41.07], [-5.98, 5.17, 40.95], [-1.93, 2.07, 40.92], [-3.89, 1.71, 40.8], [-0.99, 0.68, 40.45], [-1.03, 3.45, 40.42], [-1.85, 5.12, 39.84], [-6.82, 4.19, 39.72], [-6.86, 6.1, 39.7], [-0.93, 2.07, 39.38], [-4.72, 2.07, 38.98], [-6.16, 3.04, 38.66], [-6.2, 1.14, 38.64], [-3.81, 5.14, 38.52], [-4.61, 3.46, 37.94], [-4.67, 0.69, 37.91], [-1.75, 1.71, 37.56], [-3.71, 2.08, 37.44], [-7.05, 2.1, 37.42], [-1.64, 5.53, 37.29], [-6.09, 3.48, 36.95], [-6.16, 0.72, 36.91], [-6.95, 5.15, 36.34], [-4.56, 3.04, 36.22], [-4.6, 1.14, 36.2], [-6.04, 2.1, 35.87], [-2.46, 5.17, 35.48], [-3.9, 4.2, 35.16], [-3.94, 6.1, 35.13], [-1.54, 2.12, 35.02], [-2.36, 3.78, 34.44], [-2.4, 0.44, 34.4], [-6.86, 2.46, 34.08], [-1.45, 5.16, 33.93], [-4.78, 5.13, 33.94], [-6.73, 4.77, 33.84], [-3.85, 3.73, 33.47], [-3.88, 0.39, 33.42], [-4.76, 2.07, 32.9], [-2.32, 4.17, 32.75], [-2.34, 6.07, 32.67], [-3.8, 5.11, 32.42], [-7.53, 5.21, 32.05], [-1.69, 2.99, 31.72], [-1.74, 1.09, 31.53], [-6.6, 2.14, 31.46], [-7.45, 0.47, 30.98], [-7.43, 3.84, 31.01], [-4.53, 4.94, 30.58], [-6.49, 5.24, 30.51], [-2.6, 2.15, 30.38], [-4.56, 2.65, 30.29], [-1.63, 3.6, 30.12], [-1.7, 0.78, 29.71], [-2.59, 5.18, 29.3], [-7.36, 6.12, 29.29], [-7.32, 4.26, 29.31], [-1.65, 2.36, 28.93], [-13.71, 2.09, 52.86], [-0.34, 2.92, 52.62], [-0.36, 1.3, 52.61], [-12.57, 5.16, 52.33], [-13.6, 3.55, 52.02], [-13.64, 0.64, 52.0], [-10.74, 1.71, 51.43], [-12.67, 2.11, 51.49], [-8.73, 5.18, 51.48], [-10.64, 5.54, 51.27], [-0.39, 3.55, 51.02], [-0.43, 0.7, 51.0], [-8.71, 2.14, 50.52], [-13.6, 3.07, 50.28], [-13.62, 1.15, 50.26], [-0.34, 2.13, 49.97], [-11.48, 5.17, 49.46], [-12.95, 4.2, 49.17], [-12.98, 6.12, 49.15], [-10.54, 2.09, 48.97], [-11.4, 3.77, 48.44], [-11.45, 0.43, 48.39], [-8.53, 5.53, 48.1], [-10.49, 5.16, 47.94], [-13.85, 5.13, 47.94], [-8.44, 1.72, 47.8], [-12.89, 3.74, 47.45], [-12.93, 0.39, 47.42], [-13.76, 2.06, 46.85], [-11.35, 4.19, 46.73], [-11.39, 6.1, 46.71], [-12.83, 5.13, 46.38], [-9.25, 2.07, 45.99], [-10.69, 3.04, 45.67], [-10.73, 1.14, 45.65], [-8.34, 5.14, 45.53], [-9.14, 3.46, 44.95], [-9.21, 0.69, 44.91], [-13.66, 4.77, 44.57], [-8.24, 2.08, 44.44], [-11.58, 2.1, 44.43], [-13.54, 2.47, 44.3], [-10.62, 3.48, 43.96], [-10.69, 0.72, 43.92], [-11.49, 5.15, 43.34], [-9.09, 3.04, 43.22], [-9.13, 1.14, 43.2], [-10.58, 2.1, 42.88], [-14.37, 2.11, 42.49], [-8.44, 4.2, 42.16], [-8.47, 6.1, 42.14], [-13.44, 5.18, 42.02], [-14.27, 0.72, 41.45], [-14.31, 3.5, 41.42], [-11.4, 2.47, 41.07], [-13.36, 2.11, 40.95], [-9.31, 5.13, 40.92], [-11.27, 4.77, 40.8], [-8.36, 3.74, 40.45], [-8.4, 0.39, 40.42], [-9.22, 2.06, 39.84], [-14.2, 1.13, 39.72], [-14.23, 3.04, 39.7], [-8.3, 5.13, 39.38], [-12.09, 5.13, 38.98], [-13.54, 6.1, 38.66], [-13.58, 4.2, 38.64], [-11.18, 2.08, 38.52], [-11.98, 0.4, 37.94], [-12.05, 3.75, 37.91], [-9.13, 4.77, 37.56], [-11.08, 5.14, 37.44], [-14.43, 5.16, 37.42], [-9.01, 2.47, 37.29], [-13.46, 0.42, 36.95], [-13.53, 3.78, 36.91], [-14.33, 2.09, 36.34], [-11.93, 6.1, 36.22], [-11.97, 4.2, 36.2], [-13.42, 5.16, 35.87], [-9.84, 2.11, 35.48], [-11.28, 1.14, 35.16], [-11.31, 3.04, 35.13], [-8.91, 5.18, 35.02], [-9.73, 0.72, 34.44], [-9.79, 3.5, 34.41], [-14.23, 5.51, 34.04], [-8.83, 2.11, 33.95], [-12.17, 2.07, 33.9], [-14.13, 1.67, 33.76], [-11.2, 0.69, 33.44], [-11.27, 3.45, 33.4], [-12.06, 5.14, 32.82], [-9.67, 1.16, 32.72], [-9.71, 3.05, 32.7], [-11.18, 2.05, 32.34], [-0.25, 2.0, 31.93], [-8.99, 6.12, 31.71], [-8.99, 4.24, 31.69], [-13.98, 5.17, 31.39], [-0.11, 3.47, 31.03], [-0.21, 0.67, 30.73], [-12.04, 1.77, 30.46], [-13.99, 2.07, 30.44], [-9.83, 5.18, 30.48], [-11.84, 5.32, 30.22], [-8.91, 0.44, 29.99], [-8.84, 3.79, 30.0], [-9.72, 2.13, 29.44], [-0.12, 3.09, 29.36], [-0.19, 1.4, 29.07], [-8.82, 5.17, 28.94]], "relaxed_positions_A": [[-6.53, 5.68, 7.62], [-10.04, 1.29, 7.69], [-9.65, 4.38, 7.7], [-8.7, 6.05, 9.06], [-6.08, 2.95, 8.95], [-7.42, 1.51, 10.23], [-7.32, 4.54, 10.25], [-6.13, 6.11, 11.43], [-8.59, 3.05, 11.48], [-9.83, 1.53, 12.68], [-9.83, 4.59, 12.68], [-8.6, 0.0, 13.91], [-6.15, 3.06, 13.91], [-7.37, 1.53, 15.14], [-7.37, 4.59, 15.14], [-6.15, 0.0, 16.37], [-8.6, 3.06, 16.37], [-9.83, 1.53, 17.6], [-9.83, 4.59, 17.6], [-8.6, 0.0, 18.82], [-6.15, 3.06, 18.82], [-7.37, 1.53, 20.05], [-7.37, 4.59, 20.05], [-6.15, 0.0, 21.28], [-8.6, 3.06, 21.28], [-9.83, 1.53, 22.51], [-9.83, 4.59, 22.51], [-8.63, 0.03, 23.75], [-6.17, 3.06, 23.74], [-7.42, 1.57, 25.04], [-7.38, 4.64, 24.91], [-6.06, 6.04, 26.14], [-8.67, 3.24, 26.19], [-10.32, 2.03, 27.21], [-9.85, 4.9, 27.36], [-6.43, 2.76, 28.54], [-1.62, 5.68, 7.62], [-5.12, 1.29, 7.69], [-4.73, 4.38, 7.7], [-3.78, 6.05, 9.06], [-1.17, 2.95, 8.95], [-2.5, 1.51, 10.23], [-2.41, 4.54, 10.25], [-1.21, 6.11, 11.43], [-3.67, 3.05, 11.48], [-4.92, 1.53, 12.68], [-4.92, 4.59, 12.68], [-3.69, 0.0, 13.91], [-1.23, 3.06, 13.91], [-2.46, 1.53, 15.14], [-2.46, 4.59, 15.14], [-1.23, 0.0, 16.37], [-3.69, 3.06, 16.37], [-4.92, 1.53, 17.6], [-4.92, 4.59, 17.6], [-3.69, 0.0, 18.82], [-1.23, 3.06, 18.82], [-2.46, 1.53, 20.05], [-2.46, 4.59, 20.05], [-1.23, 0.0, 21.28], [-3.69, 3.06, 21.28], [-4.92, 1.53, 22.51], [-4.92, 4.59, 22.51], [-3.61, 6.06, 23.75], [-1.17, 3.0, 23.78], [-2.24, 1.33, 25.02], [-2.47, 4.47, 24.99], [-1.07, 5.89, 26.38], [-3.83, 2.73, 25.94], [-4.76, 1.22, 27.49], [-5.19, 4.24, 27.1], [-3.08, 4.05, 28.03], [-11.45, 5.68, 7.62], [-0.2, 1.29, 7.69], [-14.57, 4.38, 7.7], [-13.61, 6.05, 9.06], [-11.0, 2.95, 8.95], [-12.33, 1.51, 10.23], [-12.24, 4.54, 10.25], [-11.04, 6.11, 11.43], [-13.5, 3.05, 11.48], [0.0, 1.53, 12.68], [0.0, 4.59, 12.68], [-13.52, 0.0, 13.91], [-11.06, 3.06, 13.91], [-12.29, 1.53, 15.14], [-12.29, 4.59, 15.14], [-11.06, 0.0, 16.37], [-13.52, 3.06, 16.37], [-14.75, 1.53, 17.6], [-14.75, 4.59, 17.6], [-13.52, 0.0, 18.82], [-11.06, 3.06, 18.82], [-12.29, 1.53, 20.05], [-12.29, 4.59, 20.05], [-11.06, 0.0, 21.28], [-13.52, 3.06, 21.28], [0.0, 1.53, 22.51], [0.0, 4.59, 22.51], [-13.53, 6.11, 23.71], [-11.11, 3.08, 23.71], [-12.38, 1.57, 24.87], [-12.31, 4.61, 25.0], [-11.06, 0.18, 26.12], [-13.56, 2.98, 26.27], [-14.33, 1.17, 27.46], [-14.41, 4.43, 27.79], [-11.99, 3.81, 28.72], [-6.63, 5.47, 52.92], [-8.0, 6.31, 52.69], [-8.02, 4.68, 52.68], [-5.48, 2.42, 52.39], [-6.51, 0.81, 52.09], [-6.55, 4.02, 52.06], [-3.65, 5.1, 51.49], [-5.58, 5.5, 51.55], [-1.64, 2.44, 51.54], [-3.55, 2.8, 51.34], [-8.05, 0.82, 51.09], [-8.09, 4.09, 51.06], [-1.62, 5.52, 50.59], [-6.51, 0.34, 50.35], [-6.54, 4.53, 50.32], [-8.0, 5.51, 50.03], [-4.4, 2.44, 49.52], [-5.86, 1.46, 49.23], [-5.89, 3.38, 49.21], [-3.45, 5.48, 49.03], [-4.31, 1.03, 48.5], [-4.37, 3.82, 48.45], [-1.44, 2.79, 48.17], [-3.41, 2.42, 48.0], [-6.76, 2.4, 48.0], [-1.35, 5.1, 47.86], [-5.81, 1.0, 47.52], [-5.85, 3.78, 47.49], [-6.67, 5.44, 46.91], [-4.27, 1.46, 46.79], [-4.3, 3.37, 46.77], [-5.75, 2.39, 46.45], [-2.16, 5.46, 46.05], [-3.6, 6.42, 45.73], [-3.64, 4.52, 45.71], [-1.25, 2.41, 45.59], [-2.05, 0.72, 45.01], [-2.12, 4.07, 44.98], [-6.57, 2.03, 44.63], [-1.15, 5.46, 44.5], [-4.5, 5.48, 44.49], [-6.46, 5.86, 44.36], [-3.53, 0.75, 44.02], [-3.6, 4.1, 43.98], [-4.4, 2.42, 43.41], [-2.0, 6.42, 43.28], [-2.04, 4.52, 43.27], [-3.49, 5.49, 42.94], [-7.28, 5.49, 42.55], [-1.35, 1.46, 42.22], [-1.38, 3.37, 42.2], [-6.36, 2.44, 42.08], [-7.18, 4.11, 41.51], [-7.22, 0.76, 41.48], [-4.32, 5.86, 41.13], [-6.27, 5.49, 41.01], [-2.22, 2.39, 40.98], [-4.18, 2.03, 40.86], [-1.28, 1.0, 40.51], [-1.32, 3.78, 40.48], [-2.14, 5.44, 39.9], [-7.11, 4.52, 39.79], [-7.14, 6.43, 39.76], [-1.21, 2.39, 39.44], [-5.0, 2.39, 39.04], [-6.45, 3.36, 38.72], [-6.49, 1.46, 38.7], [-4.1, 5.47, 38.58], [-4.89, 3.79, 38.0], [-4.96, 1.01, 37.97], [-2.04, 2.03, 37.62], [-4.0, 2.4, 37.5], [-7.34, 2.42, 37.48], [-1.92, 5.86, 37.36], [-6.38, 3.81, 37.01], [-6.44, 1.04, 36.98], [-7.24, 5.48, 36.4], [-4.85, 3.36, 36.28], [-4.89, 1.46, 36.26], [-6.33, 2.43, 35.94], [-2.75, 5.49, 35.54], [-4.19, 4.52, 35.22], [-4.22, 6.43, 35.2], [-1.82, 2.44, 35.08], [-2.65, 4.11, 34.5], [-2.69, 0.77, 34.47], [-7.16, 2.78, 34.14], [-1.74, 5.5, 33.99], [-5.08, 5.47, 34.01], [-7.03, 5.09, 33.91], [-4.13, 4.07, 33.52], [-4.18, 0.75, 33.5], [-5.06, 2.41, 32.98], [-2.61, 4.55, 32.79], [-2.63, 6.44, 32.74], [-4.1, 5.48, 32.51], [-7.86, 5.51, 32.13], [-1.97, 3.47, 31.65], [-2.0, 1.46, 31.6], [-6.85, 2.43, 31.48], [-7.74, 0.77, 31.06], [-7.73, 4.12, 31.08], [-4.87, 5.32, 30.73], [-6.79, 5.53, 30.63], [-2.88, 2.48, 30.45], [-4.8, 3.05, 30.27], [-1.93, 3.92, 29.96], [-1.98, 1.12, 29.8], [-3.33, 5.96, 29.18], [-7.59, 6.42, 29.38], [-7.53, 4.5, 29.38], [-1.91, 2.62, 28.96], [-14.0, 2.41, 52.92], [-0.63, 3.24, 52.69], [-0.65, 1.62, 52.68], [-12.86, 5.48, 52.39], [-13.89, 3.87, 52.09], [-13.93, 0.96, 52.06], [-11.03, 2.04, 51.49], [-12.96, 2.44, 51.55], [-9.02, 5.5, 51.54], [-10.93, 5.86, 51.34], [-0.68, 3.88, 51.09], [-0.71, 1.03, 51.06], [-8.99, 2.46, 50.59], [-13.88, 3.4, 50.35], [-13.91, 1.47, 50.32], [-0.63, 2.45, 50.03], [-11.77, 5.5, 49.52], [-13.23, 4.53, 49.23], [-13.27, 6.44, 49.21], [-10.83, 2.42, 49.03], [-11.69, 4.09, 48.5], [-11.74, 0.76, 48.45], [-8.82, 5.86, 48.17], [-10.78, 5.48, 48.0], [-14.14, 5.46, 48.0], [-8.73, 2.04, 47.86], [-13.18, 4.06, 47.52], [-13.22, 0.72, 47.49], [-14.04, 2.38, 46.91], [-11.64, 4.52, 46.79], [-11.68, 6.43, 46.77], [-13.12, 5.45, 46.45], [-9.54, 2.39, 46.05], [-10.98, 3.36, 45.73], [-11.02, 1.46, 45.71], [-8.63, 5.47, 45.59], [-9.42, 3.79, 45.01], [-9.49, 1.01, 44.98], [-13.95, 5.09, 44.63], [-8.53, 2.4, 44.5], [-11.87, 2.42, 44.49], [-13.83, 2.8, 44.36], [-10.91, 3.81, 44.02], [-10.98, 1.04, 43.98], [-11.77, 5.48, 43.41], [-9.38, 3.36, 43.28], [-9.42, 1.46, 43.27], [-10.86, 2.43, 42.94], [-14.66, 2.43, 42.55], [-8.72, 4.52, 42.22], [-8.76, 6.43, 42.2], [-13.73, 5.5, 42.08], [-14.55, 1.05, 41.51], [-14.59, 3.82, 41.48], [-11.69, 2.8, 41.13], [-13.65, 2.43, 41.01], [-9.6, 5.45, 40.98], [-11.55, 5.09, 40.86], [-8.65, 4.06, 40.51], [-8.69, 0.72, 40.48], [-9.51, 2.38, 39.9], [-14.49, 1.46, 39.79], [-14.52, 3.37, 39.76], [-8.59, 5.45, 39.44], [-12.38, 5.46, 39.04], [-13.82, 6.42, 38.72], [-13.86, 4.52, 38.7], [-11.47, 2.41, 38.58], [-12.27, 0.72, 38.0], [-12.34, 4.07, 37.97], [-9.41, 5.09, 37.62], [-11.37, 5.46, 37.5], [-14.71, 5.48, 37.48], [-9.3, 2.8, 37.36], [-13.75, 0.75, 37.01], [-13.82, 4.1, 36.98], [-14.62, 2.42, 36.4], [-12.22, 6.42, 36.28], [-12.26, 4.52, 36.26], [-13.71, 5.49, 35.94], [-10.12, 2.43, 35.54], [-11.57, 1.46, 35.22], [-11.6, 3.37, 35.2], [-9.2, 5.5, 35.08], [-10.02, 1.05, 34.5], [-10.08, 3.82, 34.45], [-14.54, 5.87, 34.09], [-9.12, 2.43, 33.98], [-12.48, 2.4, 33.97], [-14.44, 2.05, 33.77], [-11.51, 1.01, 33.5], [-11.57, 3.78, 33.46], [-12.38, 5.46, 32.89], [-9.99, 1.47, 32.76], [-10.01, 3.35, 32.74], [-11.5, 2.37, 32.4], [-0.53, 2.44, 31.9], [-9.3, 6.44, 31.73], [-9.3, 4.54, 31.72], [-14.25, 5.55, 31.43], [-0.41, 3.9, 30.9], [-0.48, 1.05, 30.77], [-12.31, 2.16, 30.49], [-14.27, 2.46, 30.4], [-10.09, 5.48, 30.47], [-12.07, 5.69, 30.21], [-9.18, 0.76, 30.0], [-9.11, 4.07, 30.02], [-10.05, 2.44, 29.37], [-0.42, 3.43, 29.23], [-0.45, 1.71, 29.06], [-9.01, 5.45, 28.96]], "largest_force_eV_per_A": 0.332}, "notes_on_the_results": {"warnings": ["PtS's bare levels, and so the dipole, are those of its partly filled plane, and may be far from a real surface's. So may the line-up, where the crystals hardly bond.", "Alone, the slab of SiB₃ has states deep in its gap, as a face that isn't fully reconstructed does. Its bare levels, the dipole and the work may therefore be far from a real surface's, and so may the line-up where the crystals hardly bond.", "The joined cell has rearranged, moving an atom of Pt in PtS by 2.2 Å, and another search could end elsewhere.", "The crystals have begun to react or mix, and the values include that. These atoms have lost at least half of their shortest bonds to their own crystal, and are bonded to the other: 1 Pt of PtS (from S to B) and 1 Si of SiB₃ (from B to Pt).", "Alone, the slab of PtS has rearranged, moving an atom of Pt by 1.2 Å. Its bare levels are that slab's, and the work is measured against it.", "Relaxation hadn't settled in the joined cell (0.33 eV/Å)."]}, "run_times": ["structure search with the learned potential PET-MAD and D3 (332 atoms): 1,016 s on 16 vCPUs (AMD EPYC).", "r²SCAN+rVV10 potentials and edges of a bulk crystal in our DFT code, 2 runs (4 to 32 atoms): 8 to 14 s each on 16 vCPUs (AMD EPYC, Intel Xeon).", "HSE06 band edges of a bulk crystal in our DFT code, 2 runs (4 to 32 atoms): 8 to 16 s each on 16 vCPUs (Intel Xeon).", "r²SCAN+rVV10 relaxation of a slab in our DFT code, 5 runs (108 to 332 atoms): 282 to 4,149 s each on 16 vCPUs (AMD EPYC).", "r²SCAN+rVV10 single point of a slab in our DFT code, 3 runs (108 to 332 atoms): 76 to 595 s each on 16 vCPUs (AMD EPYC)."]}